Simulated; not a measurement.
{"series": "Paramagnetic pairs with La on a site of Zr in monoclinic ZrO₂, at the charge -1", "what_changes": "its partner (a small v is a vacancy)", "about": "These values are gathered from the members' own records, and the series may have further members that aren't given here. A pair of members is compared in the methods that have both. The methods disagree on it if two put it in opposite orders, each by more than any stated margin, and it's otherwise too close to tell if one is within that margin. Signs are counted likewise. A percentage is null where the mean size is within the margin. Agreement between methods doesn't show that they're right.", "quantities": [{"quantity": "the principal hyperfine coupling of ¹⁷O, for the shell and along the axis where it's largest in HSE06, in MHz", "methods_and_checks": ["These are calculated by DFT in VASP, in HSE06, a dielectric-dependent PBE0, r²SCAN and PBEsol, all at HSE06's static structure, with no spin–orbit coupling. Even in the hybrids, a small isotropic part can be off by tens of per cent or more for that reason, as each record's tests on radicals show. Each cell has one k-point. For the same spin density a coupling goes as 1/S. Against measured couplings, HSE06's median error in size was 7% for nuclei other than transition-metal guests' own, which passed our check, and 39% for those, which missed it: d³ and d⁵ ions were too small, and the d⁷ and d⁸ ions of Co, Ni and Cu too large."], "members": [{"member": "Al_Zr, S = 1/2", "note": "a small coupling of Zr is rough; never the lowest charge", "HSE06": -229.0, "DD-PBE0": -222.0, "r²SCAN": -245.0, "PBEsol": -186.0}, {"member": "Cl_O, S = 1/2", "note": "on site 2 of O's 2 kinds (3 Zr at a mean 2.09 Å in the crystal); a small coupling of Zr is rough; the PAW file's error in its metal's a is large", "HSE06": 10.1, "DD-PBE0": 9.82, "r²SCAN": 5.0, "PBEsol": 8.7}, {"member": "Ga_Zr, S = 1/2", "note": "a small coupling of Zr is rough; never the lowest charge", "HSE06": -238.0, "DD-PBE0": -231.0, "r²SCAN": -254.0, "PBEsol": -194.0}, {"member": "H_i, S = 1/2", "note": "a small coupling of Zr is rough; the PAW file's error in its metal's a is large; never the lowest charge", "HSE06": -13.5, "DD-PBE0": -13.4, "r²SCAN": -17.9, "PBEsol": -10.4}, {"member": "La_Zr, S = 1/2", "note": "a small coupling of Zr is rough; never the lowest charge", "HSE06": -292.0, "DD-PBE0": -283.0, "r²SCAN": -314.0, "PBEsol": -197.0}, {"member": "N_O, S = 1/2", "note": "on site 1 of O's 2 kinds (4 Zr at a mean 2.21 Å in the crystal); a small coupling of Zr is rough; never the lowest charge", "HSE06": -25.6, "DD-PBE0": -25.8, "r²SCAN": -29.0, "PBEsol": -27.5}, {"member": "Nb_Zr, S = 1/2", "note": "a small coupling of Zr is rough; the PAW file's error in its metal's a is large", "HSE06": 8.51, "DD-PBE0": 8.38, "r²SCAN": 4.83, "PBEsol": 8.55}, {"member": "Sc_Zr, S = 1/2", "note": "a small coupling of Zr is rough; never the lowest charge", "HSE06": -230.0, "DD-PBE0": -224.0, "r²SCAN": -244.0, "PBEsol": -189.0}, {"member": "Ta_Zr, S = 1/2", "note": "a small coupling of Zr is rough; the PAW file's error in its metal's a is large", "HSE06": 8.42, "DD-PBE0": 8.05, "r²SCAN": 4.81, "PBEsol": 7.03}, {"member": "Y_Zr, S = 1/2", "note": "a small coupling of Zr is rough; never the lowest charge", "HSE06": -230.0, "DD-PBE0": -222.0, "r²SCAN": -244.0, "PBEsol": -177.0}], "agreement": {"margin": 1.0, "all methods": {"on_each_member's_sign": {"agree": 10, "disagree": 0}, "on_each_pair's_order": {"agree": 39, "disagree": 0, "too_close_to_tell": 6}}, "DD-PBE0 against HSE06": {"on_each_member's_sign": {"agree": 10, "disagree": 0}, "on_each_pair's_order": {"agree": 41, "disagree": 0, "too_close_to_tell": 4}, "mean_difference": 3.61, "mean_absolute_difference_as_percent_of_the_mean_size": 3.0, "mean_absolute_difference_in_changes_between_members_as_percent_of_their_mean_size": 3.2}, "r²SCAN against HSE06": {"on_each_member's_sign": {"agree": 10, "disagree": 0}, "on_each_pair's_order": {"agree": 39, "disagree": 0, "too_close_to_tell": 6}, "mean_difference": -10.2, "mean_absolute_difference_as_percent_of_the_mean_size": 8.0, "mean_absolute_difference_in_changes_between_members_as_percent_of_their_mean_size": 5.4}, "PBEsol against HSE06": {"on_each_member's_sign": {"agree": 10, "disagree": 0}, "on_each_pair's_order": {"agree": 40, "disagree": 0, "too_close_to_tell": 5}, "mean_difference": 27.4, "mean_absolute_difference_as_percent_of_the_mean_size": 22.1, "mean_absolute_difference_in_changes_between_members_as_percent_of_their_mean_size": 25.4}}}, {"quantity": "the principal hyperfine coupling of ⁹¹Zr, for the shell and along the axis where it's largest in HSE06, in MHz", "methods_and_checks": ["These are calculated by DFT in VASP, in HSE06, a dielectric-dependent PBE0, r²SCAN and PBEsol, all at HSE06's static structure, with no spin–orbit coupling. Even in the hybrids, a small isotropic part can be off by tens of per cent or more for that reason, as each record's tests on radicals show. Each cell has one k-point. For the same spin density a coupling goes as 1/S. Against measured couplings, HSE06's median error in size was 7% for nuclei other than transition-metal guests' own, which passed our check, and 39% for those, which missed it: d³ and d⁵ ions were too small, and the d⁷ and d⁸ ions of Co, Ni and Cu too large."], "members": [{"member": "Al_Zr, S = 1/2", "note": "a small coupling of Zr is rough; never the lowest charge", "HSE06": 15.2, "DD-PBE0": 14.6, "r²SCAN": 13.3, "PBEsol": 11.0}, {"member": "Cl_O, S = 1/2", "note": "on site 2 of O's 2 kinds (3 Zr at a mean 2.09 Å in the crystal); a small coupling of Zr is rough; the PAW file's error in its metal's a is large", "HSE06": 82.5, "DD-PBE0": 87.3, "r²SCAN": 65.0, "PBEsol": 53.0}, {"member": "Ga_Zr, S = 1/2", "note": "a small coupling of Zr is rough; never the lowest charge", "HSE06": 15.5, "DD-PBE0": 14.3, "r²SCAN": 13.5, "PBEsol": 10.9}, {"member": "H_i, S = 1/2", "note": "a small coupling of Zr is rough; the PAW file's error in its metal's a is large; never the lowest charge", "HSE06": 82.0, "DD-PBE0": 84.8, "r²SCAN": 67.6, "PBEsol": 52.5}, {"member": "La_Zr, S = 1/2", "note": "a small coupling of Zr is rough; never the lowest charge", "HSE06": 12.4, "DD-PBE0": 12.0, "r²SCAN": 12.0, "PBEsol": 9.83}, {"member": "N_O, S = 1/2", "note": "on site 1 of O's 2 kinds (4 Zr at a mean 2.21 Å in the crystal); a small coupling of Zr is rough; never the lowest charge", "HSE06": 12.7, "DD-PBE0": 12.7, "r²SCAN": 14.1, "PBEsol": 11.3}, {"member": "Nb_Zr, S = 1/2", "note": "a small coupling of Zr is rough; the PAW file's error in its metal's a is large", "HSE06": -11.8, "DD-PBE0": -12.0, "r²SCAN": -10.3, "PBEsol": -13.7}, {"member": "Sc_Zr, S = 1/2", "note": "a small coupling of Zr is rough; never the lowest charge", "HSE06": 16.0, "DD-PBE0": 14.4, "r²SCAN": 13.4, "PBEsol": 10.6}, {"member": "Ta_Zr, S = 1/2", "note": "a small coupling of Zr is rough; the PAW file's error in its metal's a is large", "HSE06": -13.6, "DD-PBE0": -13.9, "r²SCAN": -11.6, "PBEsol": -14.9}, {"member": "Y_Zr, S = 1/2", "note": "a small coupling of Zr is rough; never the lowest charge", "HSE06": 17.7, "DD-PBE0": 16.6, "r²SCAN": 14.3, "PBEsol": 12.0}], "agreement": {"margin": 1.0, "all methods": {"on_each_member's_sign": {"agree": 10, "disagree": 0}, "on_each_pair's_order": {"agree": 32, "disagree": 1, "too_close_to_tell": 12}}, "DD-PBE0 against HSE06": {"on_each_member's_sign": {"agree": 10, "disagree": 0}, "on_each_pair's_order": {"agree": 40, "disagree": 0, "too_close_to_tell": 5}, "mean_difference": 0.22, "mean_absolute_difference_as_percent_of_the_mean_size": 4.7, "mean_absolute_difference_in_changes_between_members_as_percent_of_their_mean_size": 5.9}, "r²SCAN against HSE06": {"on_each_member's_sign": {"agree": 10, "disagree": 0}, "on_each_pair's_order": {"agree": 33, "disagree": 0, "too_close_to_tell": 12}, "mean_difference": -3.73, "mean_absolute_difference_as_percent_of_the_mean_size": 16.9, "mean_absolute_difference_in_changes_between_members_as_percent_of_their_mean_size": 20.4}, "PBEsol against HSE06": {"on_each_member's_sign": {"agree": 10, "disagree": 0}, "on_each_pair's_order": {"agree": 34, "disagree": 0, "too_close_to_tell": 11}, "mean_difference": -8.61, "mean_absolute_difference_as_percent_of_the_mean_size": 30.8, "mean_absolute_difference_in_changes_between_members_as_percent_of_their_mean_size": 30.7}}}]}